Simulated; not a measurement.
{"formula": "Rb6AlP3", "space_group": "P2_1/m", "property": "effective masses", "method": {"name": "r²SCAN+rVV10 without spin–orbit coupling or phonons, as the bare bands' conductivity masses, averaged over each edge's carriers at 300 K", "program": "The DFT code and BoltzTraP2 26.3.1", "known_error": "In our tests against HSE06 with spin–orbit coupling, r²SCAN's mean masses were 8% off for the electrons of 12 semiconductors and 13% off for the holes of nine, which were mostly too light."}, "notes": ["A carrier's mass is the harmonic mean over directions.", "The distance to the next band is the least at one k-point, among the states within 0.1 eV of the edge.", "Coordinates of k are in the reciprocal axes of the conventional cell."], "caution": "The crystal's structure or ground state is in some doubt; see the notes after the results.", "values": {"electron_mass_mₑ": 0.29, "electron_masses_by_direction_mₑ": {"at 11° from the normal to the bc plane": 0.24, "at 11° from c": 0.28, "along b": 0.4}, "electron_density_of_states_mass_mₑ": 0.28, "effective_density_of_conduction_states_at_300_K_per_cm3": 3.8e+18, "conduction_bottom_at": "Γ", "distance_to_the_next_conduction_band_eV": 0.75, "hole_mass_mₑ": 2.0, "hole_masses_by_direction_mₑ": {"at 6° from the normal to the ab plane": 1.4, "along b": 2.4, "at 6° from a": 2.9}, "hole_density_of_states_mass_mₑ": 1.9, "effective_density_of_valence_states_at_300_K_per_cm3": 6.3e+19, "valence_top_at": "zone-boundary point k = (0.5, 0, 0)", "distance_to_the_next_valence_band_eV": 0.12}, "structure": {"cell": {"a": 9.739, "b": 5.848, "c": 11.35, "beta": 100.82}, "sites": [["Rb", "2e", 0.039, 0.25, 0.0732], ["Rb", "2e", 0.0551, 0.25, 0.4564], ["Rb", "2e", 0.3666, 0.25, 0.9809], ["Rb", "2e", 0.3878, 0.25, 0.3274], ["Rb", "2e", 0.403, 0.25, 0.6333], ["Rb", "2e", 0.7553, 0.25, 0.2211], ["Al", "2e", 0.825, 0.25, 0.721], ["P", "2e", 0.0673, 0.25, 0.7699], ["P", "2e", 0.687, 0.25, 0.8729], ["P", "2e", 0.7139, 0.25, 0.5203]], "relaxed_in": "r²SCAN+rVV10", "starting_structure": "a guess, made by putting other elements into another crystal's structure, and relaxing or resizing it with learned potentials"}, "ground_state": {"method": "r²SCAN+rVV10", "program": "dft", "energy_above_hull_meV_per_atom": 0, "magnetic_order": "none"}, "notes_on_the_results": {"notes": ["The remaining notes are on the crystal's structure and ground state.", "At its size, the gap in r²SCAN+rVV10 is typically 20 to 40% too narrow, by our tests, and can be under half the real one."]}, "run_times": {"this_property": ["r²SCAN+rVV10 single point with band energies, 6 runs (20 atoms, 48 k-points): from 23 s (bands at 28 k-points) to 62 s (bands at 320 k-points) on 16 vCPUs (Intel Xeon), summing to 3.7 min.", "BoltzTraP2, band interpolation and Boltzmann transport (20 atoms, 7 bands, 495 irreducible k-points): 9 s on 4 vCPUs (Intel Xeon).", "Together these used 60 vCPU-minutes."]}}